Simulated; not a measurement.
{"property": "segregation of a dopant, solute or vacancy to a planar fault", "host": "Si", "host_structure": "diamond-cubic", "fault": "intrinsic stacking fault on (1 1 1)", "guest": "interstitial K, at a charge of +1", "series": ["Interstitials at the intrinsic stacking fault on (1 1 1) in diamond-cubic Si"], "definition": "A segregation energy is that of the cell with the guest at a site, less that with it at the reference, 11.4 Å from the fault's middle. A negative one means that the fault binds the guest. The cell has a uniform background of opposite charge, and no free carriers. The record is for this charge alone, which needn't be the stable one.", "method": "r²SCAN in VASP 6.6.1, with plane waves and PAW, in a fixed periodic cell of 192 sites, in which the faults lie 25 Å apart and the guest 13.3 Å from its images. The learned potential PET-MAD, which knows no charge, relaxed 17 starts, in the empty spheres and bonds near the fault and far from it. r²SCAN relaxed every atom from 12 starts, among them the potential's lowest forms, shaken and without symmetry. It took the PAW files Si and K_sv, and our own optimiser moved the atoms. Any Bader charges are critic2's, on VASP's grid, and any moments are within the PAW spheres. The plane waves had a cutoff of 350 eV, with Gaussian smearing of 0.01 eV, and energies are taken to zero width. The k-mesh was 2×2×1, shifted off Γ. Each final structure was run with and without spin, unless it had closed shells and a gap of over 0.4 eV, and the lower state kept. HSE06 and PBEsol repeated the main sites as single points on r²SCAN's structures, at 350 and 350 eV. The structures were scaled by 0.999 for PBEsol, which brings the pure host to that functional's own volume. HSE06 began from r²SCAN's spin, at the one k-point (¼, ¼, ¼) and with a coarser grid for the orbitals, and its energies add r²SCAN's change from those to its own mesh and grid. There is no spin–orbit coupling, and no vibration or temperature. Neighbours are listed out to 2.87 Å, or to 1.22 times the nearest one's distance if that is more. The clean fault's and the perfect crystal's values are from smaller cells, with their own meshes and cutoffs. VASP's warning BRMIX is harmless where it comes from starting a charged cell with neutral atoms' densities.", "known_errors": "No segregation energy has been checked against a measurement. Wider or longer cells moved ten guests' energies by 0.003 eV (3%) on average, and at most by 0.019. A search with about three times the starts, and harder shakes, changed one of 32 cases drawn at random by over 0.01 eV: an interstitial H, by 0.08. None of those guests had a lone pair. Any checks and tests that are quoted were made in another program, our DFT code, on like cells. On 33 cases in semiconductors, the two programs' segregation energies differed on average by 0.005 eV (2%) in r²SCAN and 0.004 (2%) in HSE06, and at most by 0.04 of 1.5 eV.", "segregation_energy_on_the_lowest_site_found_in_the_fault's_own_layers_eV": {"r2SCAN": -1.604, "HSE06": -1.559, "PBEsol": -1.473}, "agreement": "The methods agree on the sign. They span 0.131, or 8% of their mean size.", "sites": [{"height_ang": -1.58, "segregation_energy_eV": {"r2SCAN": -1.604, "HSE06": -1.559, "PBEsol": -1.473}, "r2SCAN": {"neighbours_ang": "6 Si at 2.696, 6 Si at 3.018", "bader_charge_e": 0.6, "gap_on_a_mesh_that_misses_the_band_edges_eV": 0.99}}, {"height_ang": -4.34, "segregation_energy_eV": {"r2SCAN": -0.007}, "r2SCAN": {"neighbours_ang": "4 Si at 2.587, 6 Si at 2.837", "bader_charge_e": 0.5, "gap_on_a_mesh_that_misses_the_band_edges_eV": 0.95}}, {"height_ang": -5.12, "segregation_energy_eV": {"r2SCAN": -0.006}, "r2SCAN": {"neighbours_ang": "4 Si at 2.587, 3 Si at 2.831, 3 Si at 2.842", "bader_charge_e": 0.5, "gap_on_a_mesh_that_misses_the_band_edges_eV": 0.95}}, {"height_ang": -9.93, "segregation_energy_eV": {"r2SCAN": 0.486}, "r2SCAN": {"neighbours_ang": "2 Si at 2.689, 1 Si at 2.922, 1 Si at 3.021, 1 Si at 3.044", "moment_muB": 0.0, "gap_on_a_mesh_that_misses_the_band_edges_eV": 0.5}}, {"height_ang": -10.63, "segregation_energy_eV": {"r2SCAN": 0.0}, "r2SCAN": {"neighbours_ang": "4 Si at 2.586, 3 Si at 2.835, 3 Si at 2.839", "bader_charge_e": 0.5, "gap_on_a_mesh_that_misses_the_band_edges_eV": 0.9}}, {"height_ang": -11.4, "role": "the reference", "stands_at_eV": 0.0, "r2SCAN": {"neighbours_ang": "4 Si at 2.586, 4 Si at 2.835, 2 Si at 2.839", "bader_charge_e": 0.5, "gap_on_a_mesh_that_misses_the_band_edges_eV": 0.89}}], "clean_fault_r2SCAN": {"energy_mJ_per_m2": 55.2, "expansion_along_the_normal_ang": 0.042, "volume_for_each_site_ang3": 20.16}, "perfect_crystal_r2SCAN": {"space_group": "Fd-3m (227)", "unstrained_cell_to_which_the_indices_refer": {"a_ang": 5.44, "b_ang": 5.44, "c_ang": 5.44, "alpha": 90.0, "beta": 90.0, "gamma": 90.0}, "bulk_modulus_at_fixed_shape_and_sites_GPa": 98, "unstrained_gap_on_its_own_denser_mesh_eV": 0.78}, "structures_r2SCAN": {"about": "The atoms are those nearest the guest, in Å from it, with z along the fault's normal.", "cell_ang": [[11.54, -6.663, 0.0], [0.0, 13.325, 0.0], [0.0, 0.0, 25.168]], "at_a_height_of_-1.58_ang": ["K 0.000 0.000 0.000", "Si 0.000 -2.391 1.242", "Si -2.071 1.198 1.241", "Si 2.069 1.195 -1.248", "Si 2.072 1.198 1.242", "Si -2.069 1.196 -1.249", "Si 0.001 -2.390 -1.249", "Si -1.955 -1.127 2.001", "Si 1.955 -1.128 2.001", "Si -1.955 -1.128 -2.002", "Si 0.000 2.260 2.001", "Si 0.000 2.259 -2.002", "Si 1.956 -1.129 -2.003"], "at_the_reference": ["K 0.000 0.000 0.000", "Si 0.001 0.001 2.586", "Si -2.108 1.218 -0.870", "Si 0.001 -2.435 -0.870", "Si 2.109 1.218 -0.869", "Si -2.005 1.158 1.634", "Si 0.001 -2.316 1.635", "Si 2.006 1.158 1.634", "Si -2.000 -1.155 -1.650", "Si 0.000 2.311 -1.650", "Si 2.001 -1.155 -1.650"]}, "run_times": ["r²SCAN relaxation of the perfect crystal, in VASP (2 atoms): 40 s on 16 vCPUs (AMD EPYC).", "r²SCAN relaxation of a fault, with single points of it and of the perfect crystal, in VASP (16 atoms): 158 s on 32 vCPUs (AMD EPYC).", "a search of a guest's sites and forms on the learned potential PET-MAD (192 atoms): 120 s on 16 vCPUs (AMD EPYC).", "r²SCAN runs of the wide cell without a guest, in VASP, 2 runs (192 atoms): 383 to 1,831 s each on 32 vCPUs (AMD EPYC).", "r²SCAN relaxation and single point of a guest at one site, in VASP, 12 runs (193 atoms): 1,249 to 5,144 s each on 32 vCPUs (AMD EPYC, Intel Xeon).", "HSE06 single points on r²SCAN's structures, in VASP, 2 runs (193 atoms): 1,229 to 1,929 s each on 32 vCPUs (AMD EPYC).", "PBEsol search for the perfect crystal's volume, in VASP (2 atoms): 10 s on 16 vCPUs (Intel Xeon).", "PBEsol single points on r²SCAN's structures, in VASP, 2 runs (193 atoms): 190 to 325 s each on 32 vCPUs (AMD EPYC, Intel Xeon)."]}